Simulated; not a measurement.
{"step": "C2* → 2 C*", "face": "CoSi₂(111)", "method": "r²SCAN+rVV10 single points in two plane-wave PAW programs, our DFT code and VASP 6.6.1 (at 600 eV, mostly on its GW or hard potentials, with real-space projectors and from a rough start in RPBE), on a saddle and the minima on its two sides, as rev-vdW-DF2 made them from a learned potential's path. They share the slab of 108 atoms, the k-mesh and the smearing. Both values are without spin, so that they can be compared. rev-vdW-DF2 found no moment at the saddle, though r²SCAN may have a lower, magnetic state. The minima needn't be the lowest states of the reactants and products, and a star marks what is adsorbed. This tests the programs, and says nothing of the functional's own error.", "bonded": {"before": "C to 2 Co and 2 Si (×2)", "top": "C to 1 Co and 2 Si; C to 2 Co and 2 Si", "after": "C to 1 Co and 2 Si; C to 2 Co and 2 Si"}, "top_above_the_minimum_before_it_eV": {"our DFT code": 1.92, "VASP": 1.923, "difference": "0.003 eV, 0.2% of their mean size"}, "top_above_the_minimum_after_it_eV": {"our DFT code": -0.006, "VASP": -0.007, "difference": "0.001 eV, of values near zero"}, "run_times": ["r²SCAN+rVV10 single point on a slab in our DFT code, with a search for lower electronic states, 3 runs (110 atoms): 190 to 198 s each on 16 vCPUs (AMD EPYC)."]}